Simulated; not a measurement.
{"reaction": "Hf(N(CH3)2)4 + AlI3 → Hf(N(CH3)2)3I + Al(N(CH3)2)I2", "what": "Exchange of ligands in the gas: N(CH3)2 on Hf changes places with I on the Al of AlI3.", "about": "One reaction of two uncharged molecules in the gas. The first is a precursor for atomic layer or chemical vapour deposition, a fragment of one or the product of its earlier exchanges, and the other a co-reactant, etchant, by-product or radical that it may meet. Such reactions run where doses overlap, and are only analogues of those on a surface. The reaction was listed by rule, so the same pair may react faster in another way, and its molecules may never have been made. Each is taken as a monomer, though some, such as BH3 and many of Al's, dimerise. Formulas show which atoms are joined, and no multiple bonds.", "method": {"program": "PySCF 2.15.1, in Gaussian basis sets with density fitting. Elements beyond Kr have scalar-relativistic core potentials, and lighter ones no relativity.", "search": "The learned potential OrbMol-v2 searched each molecule's shapes, conformers and spins. It sought the path from random guesses with the bonds half made, and by drawing the free molecules together, and followed each saddle down on both sides. Isomers of one complex are taken to interconvert freely.", "structures": "The lowest few forms of each molecule and the lowest path's saddles were relaxed in ωB97X-D3(BJ), in def2-TZVP with def2-SVP on C and H. So were that path's intermediates, and the reactants' complex and the deepest one where the potential binds them by over 34 kJ/mol, in one whole spin. That functional also gave the harmonic vibrations (by finite differences), the dipoles, the Mayer bond orders and the Hirshfeld charges, whose free atoms are spherical, spin-restricted Hartree–Fock ones.", "energies": "Single points on those structures in def2-TZVPD, with no counterpoise correction. ωB97M-V is the main method, and each molecule has the spin that is lowest in it. Open shells are unrestricted, and so is a singlet saddle, pair's complex or molecule with a partly filled d shell, where ωB97X-D3(BJ) finds that lower. Those states were tested for stability only in that functional, from which the others start. The d⁰ molecules of Cr, Ru and Os were tested too, unless a doubt says otherwise, but are taken as open shells only where all four functionals prefer that by 8 kJ/mol or more, since exact exchange favours it. Other singlet molecules are restricted and untested. r²SCAN has no exact exchange, and usually puts barriers too low. Spin–orbit coupling is left out, but for the levels of free O, OH and halogen atoms, which are from separate first-order PBE0 runs in our DFT code.", "thermal_terms": "Ideal gases at 1 bar, of rigid rotors with unscaled harmonic vibrations, each in one conformer. The entropy of modes under about 100 cm⁻¹ is damped by Grimme's formula. All the methods share these terms.", "rates": "Transition-state theory from the free reactants over each saddle, with Eckart's tunnelling. That is in series with their meeting, as hard spheres 5 Å across, and with the products' parting, by detailed balance with such a meeting (or for a single product, with its falling apart at kT/h). They're forward rates, in the limit of high pressure, with any complex in a steady state. An error of 10 kJ/mol changes one eightfold at 300 °C. The shared entropies' error can be tenfold too, and isn't in the spread."}, "known_errors": ["Against measurements on small molecules, ωB97M-V missed three of our five marks. Its reaction enthalpies are off by 7 kJ/mol on average (8%) in 27 cases with no transition metal, which passed, and by 20 (24%) in 14 with one, which missed. Its 16 rates of abstraction are off threefold on average, which passed. Its 12 other rates are off twentyfold, and their changes between like cases by 106%, which missed. The worst are its only two of transition metals: Ti(NMe2)4 with NH3 is ten million times too slow, for no known reason, and Fe(CO)4 with H2, which changes spin, 20,000 times too fast. Its 20 activation energies are off by 7 kJ/mol (42%), which missed. In that order CCSD(T), which lacks that Ti case, is off by 6%, 16%, elevenfold, eightfold and 21%. Four more cases have no calculated rate. Nearly all the rates are of silanes and germanes, and none is of Mo, W, Ru, Rh or Ir, nor of an exchange between centres, a silylation, an addition to an oxo or a transfer of O.", "In 47 random cases with a rate, most of them small, a separate search from other random starts gave one over ten times higher in 1 (2%), by 300,000 times, and over ten times lower in 2.", "DFT refines only the potential's lowest saddle for a stage, unless that fails. "], "molecules": {"Hf(N(CH3)2)4": {"spin": "singlet", "reacting_bonds": ["Hf–N 2.05 Å, order 1.04"], "charges_e": ["Hf +0.70"], "dipole_D": 0.01, "symmetry_number": 2}, "AlI3": {"spin": "singlet", "reacting_bonds": ["Al–I 2.43 Å, order 1.29"], "charges_e": ["Al +0.35"], "dipole_D": 0.01, "symmetry_number": 6}, "Hf(N(CH3)2)3I": {"spin": "singlet", "reacting_bonds": ["Hf–I 2.74 Å, order 0.99"], "charges_e": ["Hf +0.60"], "dipole_D": 3.6, "symmetry_number": 3}, "Al(N(CH3)2)I2": {"spin": "singlet", "reacting_bonds": ["Al–N 1.76 Å, order 1.26"], "charges_e": ["Al +0.43"], "dipole_D": 2.12, "symmetry_number": 2}}, "reaction_enthalpy_at_298_K_kJ_mol": {"ωB97M-V": -70.8, "PW6B95-D3(BJ)": -71.0, "PBE0-D3(BJ)": -67.7, "r²SCAN-D4": -70.1, "range": "3.3 kJ/mol, 5% of their mean size", "signs": "agree"}, "of_which_zero_point_kJ_mol": 7.0, "reaction_entropy_at_298_K_J_mol_K": -8.6, "ωB97M-V_reaction_free_energy_at_1_bar_kJ_mol": {"100 °C": -68.1, "200 °C": -68.0, "300 °C": -68.0, "400 °C": -68.1}, "paths": [{"whole_spin": "singlet", "tries": 88, "path": "The lowest found. A lower one may exist.", "stages": [{"no_barrier": "On the potential the free products can fall together into the reactants' complex with no barrier. ωB97X-D3(BJ) single points at 23 places on that approach, from +9 to -162 kJ/mol over those molecules in their lowest spins, show none over 4 kJ/mol, though one between two of them wouldn't show, and that functional and basis tend to bind more than ωB97M-V does."}], "lowest_complexes_found": [{"what": "the products' complex", "enthalpy_over_the_free_reactants_at_298_K_kJ_mol": {"ωB97M-V": -272.8, "PW6B95-D3(BJ)": -274.4, "PBE0-D3(BJ)": -262.3, "r²SCAN-D4": -249.9, "range": "24.5 kJ/mol, 9% of their mean size", "signs": "agree"}, "entropy_at_298_K_J_mol_K": -243.6, "parting": ["Hf–N 2.36 Å, order 0.49", "Al–I 5.20 Å, order 0.00"], "forming": ["Hf–I 2.78 Å, order 1.06", "Al–N 1.89 Å, order 0.76"], "other_bonds_between_the_two": ["N–Al 1.91 Å, order 0.70"], "charge_on_the_first_reactants_atoms_e": 0.27}, {"what": "an intermediate with both the old and the new bonds, off the path that was found", "enthalpy_over_the_free_reactants_at_298_K_kJ_mol": {"ωB97M-V": -200.1, "PW6B95-D3(BJ)": -205.7, "PBE0-D3(BJ)": -195.4, "r²SCAN-D4": -182.9, "range": "22.8 kJ/mol, 12% of their mean size", "signs": "agree"}, "entropy_at_298_K_J_mol_K": -220.4, "parting": ["Hf–N 2.27 Å, order 0.52", "Al–I 2.53 Å, order 0.86"], "forming": ["Hf–I 3.09 Å, order 0.46", "Al–N 1.90 Å, order 0.73"], "charge_on_the_first_reactants_atoms_e": 0.13}]}], "rates": {"no_saddle": "The methods enter only by the reaction's free energy, so their agreement says nothing of the rate's error.", "°C": [100, 200, 300, 400], "log10_rate_constant_cm3_per_molecule_and_s": {"hard spheres": [-9.8, -9.7, -9.7, -9.7]}, "ωB97M-V_log10_chance_per_collision": [0.0, 0.0, 0.0, 0.0], "ωB97M-V_limited_at_300_°C_by": "the reactants' meeting, so this is only a ceiling, and the need to line up can make the real rate far lower"}, "doubts": ["Some of these results are doubtful; see the notes after them."], "notes_on_the_results": {"doubts": ["At 100 °C and 1 bar a complex's free energy in ωB97M-V is 114 kJ/mol under both the free reactants' and the products'. So once collisions have cooled it the pair can be held there, and the products may come far more slowly than this rate, which counts only free reactants."]}, "run_times": ["search over shapes, conformers and spins, with the learned potential OrbMol-v2, 2 runs (29 to 37 atoms): 77 to 169 s each on 16 vCPUs (AMD EPYC, Intel Xeon).", "ωB97X-D3(BJ) relaxations and vibrations, and single points in four functionals, in PySCF, 2 runs (29 to 37 atoms): 2,295 to 4,979 s each on 16 vCPUs (AMD EPYC, Intel Xeon).", "search over shapes, conformers and spins, with the learned potential OrbMol-v2, 2 runs (4 to 12 atoms): 13 to 41 s each on 4 vCPUs (AMD EPYC).", "ωB97X-D3(BJ) relaxations and vibrations, and single points in four functionals, in PySCF, 2 runs (4 to 12 atoms): 127 to 659 s each on 8 vCPUs (AMD EPYC).", "search for a reaction's path, with the learned potential OrbMol-v2 (41 atoms): 2,676 s on 16 vCPUs (AMD EPYC).", "ωB97X-D3(BJ) single points along a path, in PySCF (41 atoms): 3,268 s on 32 vCPUs (AMD EPYC).", "ωB97X-D3(BJ) relaxation of a complex, its vibrations, and single points in four functionals, in PySCF, 2 runs (41 atoms): 21,846 to 25,743 s each on 32 vCPUs (AMD EPYC)."]}